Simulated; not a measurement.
{"property": "binding of a point defect to a dislocation", "host": "Pt", "host_structure": "fcc", "dislocation": "1/2⟨110⟩ 60° dislocation", "burgers_vector": "1/2⟨110⟩, 2.77 Å long", "line": "⟨110⟩", "glide_plane": "{111}", "defect": "Mn in place of Pt", "series": ["Substitutes for Pt, and its vacancy, at the 1/2⟨110⟩ 60° dislocation in Pt, by defect", "Mn in place of Pt at the dislocations of Pt, by dislocation", "Substitutional Mn at the 1/2⟨110⟩ 60° dislocation in fcc elements, by host"], "definition": "The defect's energy in the perfect crystal less that at its best place found at the core, each over the same cell without it, so that a positive value means attraction. The defect is defined by the atoms added and removed, and may take any shape.", "cell": "A periodic cell of 630 atoms, 8.3 Å long along the line, has two straight dislocations of opposite sign. Each lies 22 Å from the nearest other, and the cell was strained to cancel its mean normal stresses across the line, which leaves shear stresses of up to 0.9 GPa. Like dislocations repeat every 42 Å on a glide plane, which makes a split or spread core narrower than a lone one. One dislocation takes the defect.", "method": "Plane-wave PAW DFT in our DFT code, at 0 K, with no vibrations or spin–orbit coupling. Every run has a cutoff of 330 eV (the middle of its fade, and below the program's default for many elements), with our DFT code's larger frozen core for Pt, and Gaussian smearing of 0.25 eV. PBEsol relaxed the structures, at its own lattice. The values in r²SCAN and RPBE are single points on those, scaled to each one's own volume. Each supercell's energy follows our DFT code's search for lower electronic states, magnetic ones included. The reference is a perfect supercell of 243 atoms with the same length along the line. Forces are under 0.02 eV/Å, with the atoms over 11 Å across the line from the defect held, on a 1×1×2 k-mesh that is shifted by a quarter step. Half-shifted meshes of 1×2×7 and 3×3×8 in the two cells, run from the same moments with no new search, change PBEsol's binding by -0.01 eV, which is added to each method's value. They also decide between places within 0.08 eV.", "search": "At the core the learned potential PET-OMat made 37 relaxations, from unlike sites and from random leaps. DFT relaxed 6 structures: the lowest of those and some sites picked for their strain or bonding. The perfect crystal was searched likewise, with 1 in DFT.", "known_errors": "This kind of calculation narrowly missed its check against measurements. r²SCAN gave 9 of 13 bindings within a factor of 1.5 (median error 18%), while H in Al, N in Fe, O in Ta and Ag in Al were 36 to 70% too weak. Differences between like cases had 13 of 16 signs right, but a median error of 53%, where 50% was allowed. That covers only the hosts Al, Fe, Ni, Cu, Ag, Ta and W. In a test with embedded-atom potentials, this cell bound a vacancy 15% more strongly in Al and 26% more strongly in Cu than a cell over twice as wide. In 5 DFT repeats, a line at least half as long again changed the binding by 0.015 eV (3%) on average. In 11 random cases, a search twice as wide and from another seed changed none by over 0.03 eV (3%). On nine bindings in Al, Cu, Mo and W, eight of them in smaller cells, r²SCAN in VASP differed by 0.012 eV (2%) on average, and by at most 0.035 eV (9%). On 27 in Al, Nb and Ta it differed by 0.029 eV (4%) on average, and most for Fe, whose moments differed too: by 0.12 eV (14%) in Ta, and by 0.23 eV in Nb, where our DFT code found no binding. In 58 tests of r²SCAN, PBEsol and RPBE on small cells, these settings gave forces within 0.5% of those at 600 eV with the default cores.", "doubts": ["Some of these results are doubtful; see the notes after them."], "binding_energy_eV": {"PBEsol": 0.02, "r²SCAN": -0.01, "RPBE": 0.01}, "agreement": "At least one is within 0.03 eV of zero, so the sign is unsure. They span 0.03 eV, or 225% of their mean size.", "by_place": {"about": "PBEsol's binding at each unlike place that it relaxed, on the relaxations' mesh, plus the finer meshes' change of the best place's binding. So the other rows can be 0.1 eV off.", "columns": ["x from the core's middle (Å)", "y", "the clean site's volume (% over the crystal's)", "nearest atoms", "binding (eV)"], "rows": [[1.8, -5.0, -1.1, "12 Pt at 2.67–2.77 Å", 0.02], [-7.7, -11.7, -0.2, "12 Pt at 2.71–2.77 Å", 0.0, "between the dislocations"], [0.2, -0.3, -1.1, "12 Pt at 2.55–2.96 Å", -0.04], [-2.0, -0.4, -1.8, "11 Pt at 2.57–2.81 Å", -0.1], [1.0, 1.9, 7.7, "12 Pt at 2.63–3.22 Å", -0.1], [2.5, -0.4, -0.4, "11 Pt at 2.55–2.82 Å", -0.13]]}, "structures_in_PBEsol": {"about": "Of the main states. Atoms are given in Å from the guest, with z along the line, and at the core y normal to {111}. The crystal's nearest neighbours are 2.77 Å apart. A Löwdin charge depends on its basis, and suits only a comparison of the two places.", "clean_core": {"atoms_unlike_the_crystal's_by_common_neighbour_analysis_in_2.77_ang_of_line": {"hcp": 4, "other": 3}}, "at_the_core": {"ang_from_the_core's_middle": 5.3, "side": "the extra half-plane's (compressed)", "clean_site's_Voronoi_volume_percent_over_the_crystal's": -1.1, "nearest_atoms": "12 Pt at 2.67–2.77 Å", "ang_off_its_site": 0.01, "host_atoms_that_moved_over_0.3_bonds": 0, "Lowdin_charge_e": 0.56, "moment_added_to_the_cell_muB": 4.2, "guest's_Hirshfeld_moment_muB": 3.49, "atoms": ["Mn 0.00 0.00 0.00", "Pt -2.32 -0.05 -1.32", "Pt 2.32 0.07 1.31", "Pt -2.32 -0.05 1.41", "Pt -0.79 2.23 -1.33", "Pt 0.78 -2.23 1.35", "Pt 2.33 0.07 -1.42", "Pt 0.00 -0.01 2.73", "Pt 0.00 0.00 -2.74", "Pt 0.78 -2.24 -1.39", "Pt -0.79 2.23 1.41", "Pt 1.54 2.29 -0.03", "Pt -1.55 -2.29 0.01", "Pt 3.14 -2.18 -0.07", "Pt -3.12 2.23 0.10", "Pt 1.55 2.32 2.74", "Pt -1.57 -2.32 -2.76", "Pt -1.56 -2.32 2.78", "Pt 1.55 2.32 -2.80"]}, "in_the_perfect_crystal": {"nearest_atoms": "12 Pt at 2.73–2.74 Å", "ang_off_its_site": 0.0, "host_atoms_that_moved_over_0.3_bonds": 0, "Lowdin_charge_e": 0.57, "moment_added_to_the_cell_muB": 4.4, "guest's_Hirshfeld_moment_muB": 3.53, "atoms": ["Mn 0.00 0.00 0.00", "Pt 1.58 2.23 0.00", "Pt -1.58 -2.23 0.00", "Pt 0.00 0.00 -2.73", "Pt 0.00 0.00 2.73", "Pt 2.37 0.00 -1.37", "Pt 0.79 -2.23 -1.37", "Pt -0.79 2.23 1.37", "Pt -2.37 0.00 1.37", "Pt 2.37 0.00 1.37", "Pt -2.37 0.00 -1.37", "Pt 0.79 -2.24 1.37", "Pt -0.79 2.24 -1.37", "Pt 3.20 -2.26 0.00", "Pt -3.20 2.26 0.00", "Pt 1.60 2.26 -2.77", "Pt -1.60 -2.26 2.77", "Pt 1.60 2.26 2.77", "Pt -1.60 -2.26 -2.77"]}}, "notes_on_the_results": {"doubts": ["The defect's moment at the core is 5.8 μB in r²SCAN, but its structure was relaxed with 4.2.", "The defect's moment in the perfect crystal is 6.8 μB in r²SCAN, but its structure was relaxed with 4.4.", "The defect is hardly bound or is repelled, so the value is only that of the best place tried, 5 Å from the core's middle, and would tend to zero farther out."]}, "run_times": ["PBEsol relaxation of the host alone in the dipole's cell, with a search for lower electronic states, in our DFT code (630 atoms): 167 s on one H200.", "a search of a defect's sites and shapes, with the learned potential PET-OMat, 2 runs (243 to 630 atoms): 53 to 70 s each on 16 vCPUs (AMD EPYC).", "PBEsol relaxation of the defect in the dipole's cell, with a search for lower electronic states, in our DFT code, 6 runs (630 atoms): 141 to 151 s each on one H100.", "PBEsol single point of the host alone in the dipole's cell, on a finer mesh, in our DFT code (630 atoms): 41 s on one H100.", "PBEsol single point of the defect in the dipole's cell, on a finer mesh, in our DFT code, 2 runs (630 atoms): 129 to 141 s each on one H100.", "r²SCAN single point of the defect in the dipole's cell, with a search for lower electronic states, in our DFT code (630 atoms): 173 s on one H100.", "r²SCAN single point of the host alone in the dipole's cell, with a search for lower electronic states, in our DFT code (630 atoms): 267 s on one H100.", "RPBE single point of the defect in the dipole's cell, with a search for lower electronic states, in our DFT code (630 atoms): 105 s on one H100.", "RPBE single point of the host alone in the dipole's cell, with a search for lower electronic states, in our DFT code (630 atoms): 136 s on one H100.", "PBEsol relaxation of the host alone in the perfect supercell, with a search for lower electronic states, in our DFT code (243 atoms): 576 s on 16 vCPUs (AMD EPYC).", "PBEsol relaxation of the defect in the perfect supercell, with a search for lower electronic states, in our DFT code (243 atoms): 25 s on one H100.", "PBEsol single point of the host alone in the perfect supercell, on a finer mesh, in our DFT code (243 atoms): 25 s on one H200.", "PBEsol single point of the defect in the perfect supercell, on a finer mesh, in our DFT code (243 atoms): 54 s on one H100.", "r²SCAN single point of the defect in the perfect supercell, with a search for lower electronic states, in our DFT code (243 atoms): 31 s on one H100.", "r²SCAN single point of the host alone in the perfect supercell, with a search for lower electronic states, in our DFT code (243 atoms): 1,167 s on 16 vCPUs (AMD EPYC).", "RPBE single point of the defect in the perfect supercell, with a search for lower electronic states, in our DFT code (243 atoms): 21 s on one H100.", "RPBE single point of the host alone in the perfect supercell, with a search for lower electronic states, in our DFT code (243 atoms): 668 s on 16 vCPUs (AMD EPYC)."]}